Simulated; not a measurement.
{"formula": "CaAg2F12", "space_group": "P-4m2", "property": "Bader charges", "method": {"name": "r²SCAN+rVV10, with Bader's analysis of the density", "program": "our DFT code", "known_error": "In our tests on over 100 crystals, our DFT code's and VASP's mean charges of an element differed by 0.01 e in the median, and by about 0.3 e at most, in perchlorates, where our DFT code's match a calculation with all the electrons."}, "notes": ["Sites are numbered by element in the order of the structure's list, and are given only where an element's atoms differ by 0.05 e or more.", "A Bader charge is not an oxidation state: in a salt it's usually smaller, and in an alloy it also counts how the atoms share the space.", "Our own script averages the atoms' charges, and gives any maximum of the density on a bond between two like atoms of a non-metal or metalloid to those atoms.", "The remaining notes are on the crystal's structure and ground state.", "In our tests on oxides and fluorides of Cu or Ag that is beyond divalent, the gap in r²SCAN+rVV10 was typically 45 to 65% narrower than HSE06's, which may itself be too wide."], "values": {"mean_charges_e": {"Ag": 1.98, "Ca": 1.74, "F": -0.48}, "charges_of_unlike_sites_e": {"F1": -0.41, "F2": -0.47, "F3": -0.49}, "mean_basin_volumes_Å3": {"Ag": 9.9, "Ca": 12.1, "F": 14.4}}, "structure": {"cell": {"a": 5.955, "c": 6.345}, "sites": [["Ag", "2g", 0, 0.5, 0.242], ["Ca", "1a", 0, 0, 0], ["F", "2g", 0, 0.5, 0.5366], ["F", "2g", 0, 0.5, 0.9432], ["F", "8l", 0.2092, 0.2594, 0.2301]], "relaxed_in": "r²SCAN+rVV10", "starting_structure": "a guess, made by putting other elements into another crystal's structure, and relaxing or resizing it with learned potentials"}, "ground_state": {"method": "r²SCAN+rVV10", "program": "our DFT code", "energy_above_hull_meV_per_atom": 55, "magnetic_order": "none"}, "notes_on_the_results": {"notes": ["The basins leave out 9% of the cell, where the density is under 0.001 electrons per bohr³."]}, "run_times": {"this_property": ["Our DFT code, r²SCAN+rVV10 single point with Bader charges (15 atoms, 192 k-points): 21 s on 4 vCPUs (AMD EPYC)."]}}